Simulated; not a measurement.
{"series": "Adsorption of ammonia and the methylamines on bare monoclinic ZrO₂(-111), beyond DFT", "what_changes": "the number of methyl groups", "about": "These values are gathered from the members' own records, and the series may have further members that aren't given here. A pair of members is compared in the methods that have both. The methods disagree on it if two put it in opposite orders, each by more than any stated margin, and it's otherwise too close to tell if one is within that margin. Signs are counted likewise. A percentage is null where the mean size is within the margin. Agreement between methods doesn't show that they're right.", "quantities": [{"quantity": "adsorption energy, in eV", "methods_and_checks": ["Plane-wave PAW DFT, with one adsorbate in a periodic slab's cell. A learned potential proposed the poses, r²SCAN+rVV10 relaxed the best, and the other functionals took its lowest structure, which they relaxed again on metals and left as it was elsewhere, so another form may be lower in them. Each value is for the lowest structure found in which the adsorbate stays whole, counted from the clean slab and the free adsorbate, and is negative for binding. A member that reacted in every start, or in effect in its lowest structure, is missing. Reactions weren't searched for and no barrier was calculated, so a member with no remark on a lower product may be only metastable too. Members can also differ in their cell, as each one's coverage shows, and unlike surfaces in their slab's thickness and in how fully they're ended. The methods beyond DFT are single points on r²SCAN+rVV10's structures. The RPA takes the whole slab and PBEsol's orbitals, and rSE adds renormalised single excitations. A CCSD(T)-corrected value is RPA+rSE's on the slab, or failing that r²SCAN+rVV10's, plus CCSD(T)'s difference from it on a capped cluster."], "members": [{"member": "NH3", "note": "0.8 per nm²; N bonded to the surface's Zr at 2.38 Å, hydrogen-bonded; in RPA+rSE its class is unchecked against measurements", "RPA+rSE": -1.33, "RPA": -1.23, "r²SCAN+rVV10": -1.32, "rev-vdW-DF2": -1.21, "RPBE-D3": -1.13, "HSE06-D3": -1.3, "ωB97M-V": -1.34}, {"member": "MeNH2", "note": "0.8 per nm²; N bonded to the surface's Zr at 2.38 Å, hydrogen-bonded; in RPA+rSE its class is unchecked against measurements", "RPA+rSE": -1.5, "RPA": -1.37, "r²SCAN+rVV10": -1.49, "rev-vdW-DF2": -1.36, "RPBE-D3": -1.32, "HSE06-D3": -1.51, "ωB97M-V": -1.53}, {"member": "HNMe2", "note": "0.8 per nm²; N bonded to the surface's Zr at 2.40 Å; in RPA+rSE its class is unchecked against measurements", "RPA+rSE": -1.62, "RPA": -1.46, "r²SCAN+rVV10": -1.57, "rev-vdW-DF2": -1.42, "RPBE-D3": -1.39, "HSE06-D3": -1.58, "ωB97M-V": -1.63}], "agreement": {"margin": 0.05, "all methods": {"on_each_member's_sign": {"agree": 3, "disagree": 0}, "on_each_pair's_order": {"agree": 3, "disagree": 0}}, "RPA against RPA+rSE": {"on_each_member's_sign": {"agree": 3, "disagree": 0}, "on_each_pair's_order": {"agree": 3, "disagree": 0}, "mean_difference": 0.13, "mean_absolute_difference_as_percent_of_the_mean_size": 8.8, "mean_absolute_difference_in_changes_between_members_as_percent_of_their_mean_size": 20.7}, "r²SCAN+rVV10 against RPA+rSE": {"on_each_member's_sign": {"agree": 3, "disagree": 0}, "on_each_pair's_order": {"agree": 3, "disagree": 0}, "mean_difference": 0.0233, "mean_absolute_difference_as_percent_of_the_mean_size": 1.6, "mean_absolute_difference_in_changes_between_members_as_percent_of_their_mean_size": 13.8}, "rev-vdW-DF2 against RPA+rSE": {"on_each_member's_sign": {"agree": 3, "disagree": 0}, "on_each_pair's_order": {"agree": 3, "disagree": 0}, "mean_difference": 0.153, "mean_absolute_difference_as_percent_of_the_mean_size": 10.3, "mean_absolute_difference_in_changes_between_members_as_percent_of_their_mean_size": 27.6}, "RPBE-D3 against RPA+rSE": {"on_each_member's_sign": {"agree": 3, "disagree": 0}, "on_each_pair's_order": {"agree": 3, "disagree": 0}, "mean_difference": 0.203, "mean_absolute_difference_as_percent_of_the_mean_size": 13.7, "mean_absolute_difference_in_changes_between_members_as_percent_of_their_mean_size": 17.2}, "HSE06-D3 against RPA+rSE": {"on_each_member's_sign": {"agree": 3, "disagree": 0}, "on_each_pair's_order": {"agree": 3, "disagree": 0}, "mean_difference": 0.02, "mean_absolute_difference_as_percent_of_the_mean_size": 1.8, "mean_absolute_difference_in_changes_between_members_as_percent_of_their_mean_size": 17.2}, "ωB97M-V against RPA+rSE": {"on_each_member's_sign": {"agree": 3, "disagree": 0}, "on_each_pair's_order": {"agree": 3, "disagree": 0}, "mean_difference": -0.0167, "mean_absolute_difference_as_percent_of_the_mean_size": 1.1, "mean_absolute_difference_in_changes_between_members_as_percent_of_their_mean_size": 6.9}}}]}